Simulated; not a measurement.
{"material": "I4₁/amd LuPO₄(110) on P4₂/mnm PbO₂(101)", "family": "junctions of semiconductors and insulators", "design": {"substrate": "PbO2", "film": "LuPO4", "fit": 1}, "method": "Our DFT code. r²SCAN+rVV10 with PAW at 480 eV and a dipole correction, on two stoichiometric slabs that meet at one interface, in vacuum. A metal's slab is about 12 Å thick, and another's about 18 to 22 Å, or less in the densest crystals. The learned potential PET-MAD, with D3, thins the strained film, relaxes each slab's far face, and searches the placings of a few stored endings. It moves a magnetic metal, and some other magnets, only as a whole, and those thin as a usual metal does. For up to three pairs of endings, DFT then relaxes up to 6 Å on each side of the interface, with the rest of the film rigid, and the same atoms of each slab alone. The values are those of the pair with the highest work of separation less the cost of its two cuts, which is the potential's less what the bare slabs gain in DFT. Band edges are the unstrained bulk crystals' in HSE06, plus spin–orbit shifts from r²SCAN in VASP where an element is as heavy as Cu (in a magnet, only with Se, Br, Te or I). They are lined up by the atoms' potentials in each slab's middle, and followed to the interface along any field there. Where a metal's carriers enter r²SCAN's own bands, they are read just behind the relaxed atoms. The crystals were relaxed once beforehand in VASP's r²SCAN+rVV10, and PET-MAD ranked their faces.", "check_against_measurements": {"summary": "The valence offsets were compared with published measurements on 103 pairs, whatever face was measured, and the conduction offsets on 40, many of them derived from measured gaps. They were 0.91 and 0.93 eV off (root mean square). Half of the valence offsets were within 0.38 eV, but 19 missed by over 1 eV, and the worst by 3.9 eV. Sorted afterwards, those with a face that is said to be made neutral by a partly filled plane, or with a warning of a field, did no better than predicting no change, and those with a gap of over 6 eV were about 1.2 eV off. The work and the dipole are unchecked. About a fifth of the library was added after this comparison: most of its magnets, ordered alloys and semimetals, every crystal of over 24 atoms, and those with Pr, Nd or a noble gas.", "properties": {"valence offset": {"bar": "missed, with a mean error in a change of 0.92 eV, against a bar of 0.35 and 1.76 for predicting no change", "least_change_taken_as_resolved": "0.95 eV"}, "conduction offset": {"bar": "missed, with a mean error in a change of 0.70 eV, against a bar of 0.35 and 1.42 for predicting no change", "least_change_taken_as_resolved": "0.95 eV"}}}, "known_limit": "Where our DFT code holds a lanthanide's 4f shell in the core, it uses pslibrary's PAW files with an added f projector. That projector was set by agreement with VASP, so a repeat in VASP isn't wholly independent.", "no_result": "PbO₂ has no gap in HSE06 with spin–orbit coupling.", "run_times": ["r²SCAN+rVV10 potentials and edges of a bulk crystal in our DFT code (6 atoms): 19 s on 16 vCPUs (Intel Xeon).", "HSE06 band edges of a bulk crystal in our DFT code (6 atoms): 9 s on 16 vCPUs (AMD EPYC).", "HSE06 band edges of a bulk crystal in our DFT code (12 atoms): 121 s on 16 vCPUs (Intel Xeon).", "r²SCAN+rVV10 potentials and edges of a bulk crystal in our DFT code (12 atoms): 5 s on 16 vCPUs (AMD EPYC).", "structure search with the learned potential PET-MAD and D3 (192 atoms): 784 s on 16 vCPUs (AMD EPYC)."]}